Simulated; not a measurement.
{"material": "P-4m2 InGaSb₂(100) [zincblende (110)] on F-43m SiGe(110)", "family": "junctions of semiconductors and insulators", "design": {"substrate": "SiGe", "film": "InGaSb2", "fit": 1}, "method": "One abrupt interface between two stoichiometric slabs in vacuum, at 0 K, with the film strained to the substrate. Indices are on the axes of each space group's standard setting. Each crystal was relaxed beforehand in r²SCAN+rVV10 in VASP. The learned potential PET-MAD ranked its faces and endings, and with D3 chose the arrangement, and but for magnetic metals and some other magnets set the film's thinning and inner displacements and each slab's far face, which DFT holds as they are. r²SCAN+rVV10 in our DFT code (PAW, 480 eV, dipole correction) relaxed up to 6 Å on each side of the interface, and the same atoms of each slab alone, for up to three pairs of endings. The values are those of the pair with the highest work of separation less the cost of its two cuts, which is the potential's less what the bare slabs gain in DFT. Band edges are those of the unstrained bulk crystals in HSE06, plus any spin–orbit shift from r²SCAN in VASP, lined up by the atoms' potentials in each slab's middle, and followed to the interface along any field there.", "check_against_measurements": {"summary": "The valence offsets were compared with published measurements on 103 pairs, whatever face was measured, and the conduction offsets on 40, many of them derived from measured gaps. They were 0.91 and 0.93 eV off (root mean square). Half of the valence offsets were within 0.38 eV, but 19 missed by over 1 eV, and the worst by 3.9 eV. Sorted afterwards, those with a face that is said to be made neutral by a partly filled plane, or with a warning of a field, did no better than predicting no change, and those with a gap of over 6 eV were about 1.2 eV off. The work and the dipole are unchecked. About a fifth of the library was added after this comparison: most of its magnets, ordered alloys and semimetals, every crystal of over 24 atoms, and those with Pr, Nd or a noble gas.", "properties": {"valence offset": {"bar": "missed, with a mean error in a change of 0.92 eV, against a bar of 0.35 and 1.76 for predicting no change", "least_change_taken_as_resolved": "0.95 eV"}, "conduction offset": {"bar": "missed, with a mean error in a change of 0.70 eV, against a bar of 0.35 and 1.42 for predicting no change", "least_change_taken_as_resolved": "0.95 eV"}}}, "known_limit": "Our DFT code often warns that a k-mesh, which is shifted off Γ, lacks the crystal's symmetry. For 107 bulk crystals with that warning, the HSE06 gaps were within 0.1 eV of VASP's. Its effect on the slabs is untested.", "warnings": ["Under this face, InGaSb₂'s ordered cell has planes with unlike shares of In and Ga, where a random alloy's are alike. So its bare levels and the values belong to this ordering and ending, and needn't be the alloy's.", "InGaSb₂ is a small ordered cell, which stands for a crystal whose mixed atoms are usually disordered. Its gap and band edges may differ from a random one's by a few tenths of an eV.", "Nothing tests how far the two crystals would react in time, or whether this interface could be grown. Other faces, endings or oxygen contents can give very different values."], "caution": "Some of these results are doubtful; see the notes after them.", "substrate": {"formula": "SiGe", "space_group": "F-43m", "lattice_lengths_A": [5.53, 5.53, 5.53], "face": "(110)", "cells_in_the_ending": 1, "outer_planes_before_relaxing": "SiGe, SiGe at 2.0 Å", "on_the_relaxed_bare_face": "each element's outermost atom lies at a depth of 0.0 Å for Ge and 0.8 Å for Si", "hse06_gap_eV": 1.01, "r2scan_rvv10_gap_without_spin_orbit_coupling_eV": 0.72, "spin_orbit_coupling_included": true, "bare_ionisation_energy_eV": 5.16, "bare_electron_affinity_eV": 4.15}, "film": {"formula": "InGaSb2", "space_group": "P-4m2", "lattice_lengths_A": [4.445, 4.445, 6.388], "face": "(100)", "cells_in_the_ending": 1, "outer_planes_before_relaxing": "GaSb, InSb at 2.2 Å", "on_the_relaxed_bare_face": "each element's outermost atom lies at a depth of 0.0 Å for Sb, 0.9 Å for Ga and 2.4 Å for In", "note": "The lattice lengths are the unstrained crystal's, and the bare levels the strained film's.", "hse06_gap_eV": 0.11, "r2scan_rvv10_gap_without_spin_orbit_coupling_eV": 0.06, "spin_orbit_coupling_included": true, "bare_ionisation_energy_eV": 4.6, "bare_electron_affinity_eV": 4.49}, "fit": "3 cells of InGaSb₂(100) on 4 of SiGe(110), with [011] along [1-10], in 86.5 Å² and 164 atoms; the film is strained by +1.6% and +0.0% in the plane and −0.3% along its normal", "values": {"valence_offset_eV": 0.01, "conduction_offset_eV": -0.88, "work_of_separation_J_per_m2": 1.41, "shortest_distance_across_A": 2.38, "interface_dipole_eV": -0.54, "alignment": "between types I and II, as the two valence edges are nearly level"}, "standard_errors": {"valence_offset_eV": 0.2, "conduction_offset_eV": 0.2, "interface_dipole_eV": 0.2}, "definitions": {"valence_offset_eV": "The film's valence edge less the substrate's.", "conduction_offset_eV": "The film's conduction edge less the substrate's.", "work_of_separation_J_per_m2": "The energy to part the interface into two relaxed slabs, with the film still strained.", "shortest_distance_across_A": "The shortest distance between an atom of the substrate and one of the film.", "interface_dipole_eV": "How far joining raises the film's levels against the substrate's, from where a common vacuum level puts them.", "standard_errors": "Rough allowances for tied endings, a field in a slab, charge in r²SCAN's bands or a semimetal's gap on the k-mesh. They aren't statistical, and leave out the method's own error."}, "search": ["the learned potential PET-MAD, with D3's dispersion, relaxed 32 placings of 2 pairs of endings, and has a work of separation of 1.38 J/m² for this one", "SiGe ends, before relaxing and in one cell of its face, in SiGe, SiGe at 2.0 Å", "InGaSb₂ ends, before relaxing and in one cell of its face, in GaSb, InSb at 2.2 Å", "InGaSb₂'s indices are on its ordered cell's axes, and its (100) is the (110) face of its parent zincblende", "the far face of SiGe, away from the interface, is capped with hydrogen, which the count of atoms includes"], "other_endings": ["in the same DFT with InGaSb₂ ending in InSb, GaSb at 2.2 Å, which ranks 0.06 J/m² behind: valence offset +0.04 eV, conduction offset −0.86 eV, dipole −0.66 eV and work of separation 1.35 J/m², with a bare ionisation energy of 4.46 eV for InGaSb₂ and In–Ge nearest across (its joined cell's furthest atom, of In, moved 0.88 Å; less sure, for charge in r²SCAN's own bands and states deep in a bare slab's gap)"], "bonding": "shortest distance across 2.38 Å (Ga–Si, the film's atom first); contacts within 1.17 times their covalent radii and 0.7 Å of both atoms' shortest: Ga–Si 2.3 per nm² at 2.38–2.54 Å, Ga–Ge 2.3 per nm² at 2.47–2.51 Å, Sb–Si 2.3 per nm² at 2.56–2.60 Å, Sb–Ge 2.3 per nm² at 2.61–2.87 Å", "structure": {"cell_A": [[7.821, 0.0, 0.0], [0.0, 11.061, 0.0], [0.0, 0.0, 60.48]], "symbols": "Ge Si Ge Si Ge Si Ge Si Ge Si Ge Si Ge Si Ge Si Ge Si Ge Si Ge Si Ge Si H H Ge Si Ge Si Ge Si Ge Si Ge Si Ge Si Ge Si Ge Si Ge Si Ge Si Ge Si Ge Si H H Ge Si Ge Si Ge Si Ge Si Ge Si Ge Si Ge Si Ge Si Ge Si Ge Si Ge Si Ge Si H H Ge Si Ge Si Ge Si Ge Si Ge Si Ge Si Ge Si Ge Si Ge Si Ge Si Ge Si Ge Si H H In Sb Ga Sb In Sb Ga Sb In Sb Ga Sb In Sb Ga Sb In Sb Ga Sb In Sb Ga Sb In Sb Ga Sb In Sb Ga Sb In Sb Ga Sb In Sb Ga Sb In Sb Ga Sb In Sb Ga Sb In Sb Ga Sb In Sb Ga Sb In Sb Ga Sb", "substrate_atoms": 104, "positions_from_the_learned_potential_A": [[1.96, 2.75, 9.02], [3.92, 1.4, 9.01], [0.01, 0.0, 10.94], [1.96, 4.15, 10.94], [1.96, 2.77, 12.89], [0.0, 1.38, 12.89], [0.0, 0.0, 14.85], [1.96, 4.15, 14.85], [1.96, 2.77, 16.8], [0.0, 1.38, 16.8], [0.0, 5.53, 18.76], [1.96, 4.15, 18.76], [1.96, 2.77, 20.71], [0.0, 1.38, 20.71], [0.0, 0.0, 22.67], [1.96, 4.15, 22.67], [1.96, 2.77, 24.63], [0.0, 1.38, 24.63], [0.03, 0.08, 26.63], [1.93, 4.11, 26.61], [2.0, 2.82, 28.65], [7.82, 1.42, 28.66], [7.63, 10.87, 30.43], [2.26, 4.42, 30.47], [1.96, 3.64, 7.77], [3.92, 0.52, 7.8], [1.96, 8.28, 9.02], [3.92, 6.93, 9.01], [0.01, 5.53, 10.94], [1.96, 9.68, 10.94], [1.96, 8.3, 12.89], [0.0, 6.91, 12.89], [0.0, 5.53, 14.85], [1.96, 9.68, 14.85], [1.96, 8.3, 16.8], [0.0, 6.91, 16.8], [0.0, 11.06, 18.76], [1.96, 9.68, 18.76], [1.96, 8.3, 20.71], [0.0, 6.91, 20.71], [0.0, 5.53, 22.67], [1.96, 9.68, 22.67], [1.96, 8.3, 24.63], [0.0, 6.91, 24.63], [7.78, 5.47, 26.55], [1.96, 9.73, 26.55], [1.92, 8.21, 28.36], [7.8, 6.86, 28.47], [0.26, 5.71, 30.57], [1.65, 9.33, 30.41], [1.96, 9.17, 7.77], [3.92, 6.05, 7.8], [5.87, 2.75, 9.02], [0.01, 1.4, 9.01], [3.92, 0.0, 10.94], [5.87, 4.15, 10.94], [5.87, 2.77, 12.89], [3.91, 1.38, 12.89], [3.91, 0.0, 14.85], [5.87, 4.15, 14.85], [5.87, 2.77, 16.8], [3.91, 1.38, 16.8], [3.91, 5.53, 18.76], [5.87, 4.15, 18.76], [5.87, 2.77, 20.71], [3.91, 1.38, 20.71], [3.91, 0.0, 22.67], [5.87, 4.15, 22.67], [5.87, 2.77, 24.63], [3.91, 1.38, 24.63], [3.92, 0.04, 26.62], [5.83, 4.07, 26.62], [5.84, 2.75, 28.67], [3.85, 1.32, 28.69], [3.55, 10.87, 30.59], [6.12, 4.32, 30.52], [5.87, 3.64, 7.77], [0.01, 0.52, 7.8], [5.87, 8.28, 9.02], [0.01, 6.93, 9.01], [3.92, 5.53, 10.94], [5.87, 9.68, 10.94], [5.87, 8.3, 12.89], [3.91, 6.91, 12.89], [3.91, 5.53, 14.85], [5.87, 9.68, 14.85], [5.87, 8.3, 16.8], [3.91, 6.91, 16.8], [3.91, 11.06, 18.76], [5.87, 9.68, 18.76], [5.87, 8.3, 20.71], [3.91, 6.91, 20.71], [3.91, 5.53, 22.67], [5.87, 9.68, 22.67], [5.87, 8.3, 24.63], [3.91, 6.91, 24.63], [3.9, 5.47, 26.54], [5.9, 9.75, 26.54], [5.87, 8.32, 28.41], [3.95, 6.97, 28.37], [4.26, 5.84, 30.41], [5.57, 9.61, 30.41], [5.87, 9.17, 7.77], [0.01, 6.05, 7.8], [6.3, 1.25, 51.97], [3.81, 0.24, 52.71], [2.81, 0.96, 50.34], [0.3, 11.02, 50.29], [6.67, 0.98, 48.08], [3.99, 0.11, 48.07], [2.77, 0.98, 45.86], [0.26, 11.05, 45.86], [6.67, 0.98, 43.65], [3.99, 0.11, 43.64], [2.77, 0.98, 41.42], [0.26, 11.05, 41.43], [6.67, 0.98, 39.21], [3.99, 0.11, 39.21], [2.73, 0.95, 37.05], [0.25, 11.03, 37.0], [6.64, 1.15, 34.88], [4.06, 0.11, 34.93], [2.74, 0.7, 32.75], [0.29, 10.85, 32.99], [1.09, 4.93, 51.97], [6.42, 3.93, 52.71], [5.41, 4.64, 50.34], [2.91, 3.65, 50.29], [1.46, 4.67, 48.08], [6.6, 3.8, 48.07], [5.37, 4.67, 45.86], [2.87, 3.67, 45.86], [1.46, 4.67, 43.65], [6.6, 3.8, 43.64], [5.37, 4.67, 41.42], [2.87, 3.67, 41.43], [1.46, 4.67, 39.21], [6.6, 3.8, 39.21], [5.3, 4.73, 37.09], [2.86, 3.63, 37.03], [1.52, 4.72, 34.83], [6.62, 3.94, 34.93], [5.35, 3.79, 32.69], [2.77, 3.32, 32.73], [3.69, 8.62, 51.97], [1.21, 7.61, 52.71], [0.2, 8.33, 50.34], [5.51, 7.34, 50.29], [4.06, 8.36, 48.08], [1.39, 7.49, 48.07], [0.16, 8.35, 45.86], [5.48, 7.36, 45.86], [4.06, 8.36, 43.65], [1.39, 7.49, 43.64], [0.16, 8.35, 41.42], [5.48, 7.36, 41.43], [4.06, 8.36, 39.21], [1.39, 7.49, 39.21], [0.17, 8.33, 36.93], [5.46, 7.39, 36.92], [4.12, 8.38, 34.62], [1.43, 7.48, 34.62], [0.54, 7.76, 32.09], [5.51, 7.74, 32.18]], "relaxed_positions_A": [[1.96, 2.75, 9.02], [3.92, 1.4, 9.01], [0.01, 0.0, 10.94], [1.96, 4.15, 10.94], [1.96, 2.77, 12.89], [0.0, 1.38, 12.89], [0.0, 0.0, 14.85], [1.96, 4.15, 14.85], [1.96, 2.77, 16.8], [0.0, 1.38, 16.8], [0.0, 5.53, 18.76], [1.96, 4.15, 18.76], [1.96, 2.77, 20.71], [0.0, 1.38, 20.71], [0.0, 0.0, 22.67], [1.96, 4.15, 22.67], [1.96, 2.77, 24.63], [0.0, 1.38, 24.63], [0.04, 0.08, 26.63], [1.93, 4.12, 26.6], [2.01, 2.82, 28.64], [7.83, 1.42, 28.67], [7.63, 10.86, 30.45], [2.26, 4.42, 30.48], [1.96, 3.64, 7.77], [3.92, 0.52, 7.8], [1.96, 8.28, 9.02], [3.92, 6.93, 9.01], [0.01, 5.53, 10.94], [1.96, 9.68, 10.94], [1.96, 8.3, 12.89], [0.0, 6.91, 12.89], [0.0, 5.53, 14.85], [1.96, 9.68, 14.85], [1.96, 8.3, 16.8], [0.0, 6.91, 16.8], [0.0, 11.06, 18.76], [1.96, 9.68, 18.76], [1.96, 8.3, 20.71], [0.0, 6.91, 20.71], [0.0, 5.53, 22.67], [1.96, 9.68, 22.67], [1.96, 8.3, 24.63], [0.0, 6.91, 24.63], [7.77, 5.47, 26.56], [1.97, 9.72, 26.55], [1.93, 8.22, 28.38], [7.82, 6.86, 28.47], [0.26, 5.69, 30.56], [1.65, 9.33, 30.43], [1.96, 9.17, 7.77], [3.92, 6.05, 7.8], [5.87, 2.75, 9.02], [0.01, 1.4, 9.01], [3.92, 0.0, 10.94], [5.87, 4.15, 10.94], [5.87, 2.77, 12.89], [3.91, 1.38, 12.89], [3.91, 0.0, 14.85], [5.87, 4.15, 14.85], [5.87, 2.77, 16.8], [3.91, 1.38, 16.8], [3.91, 5.53, 18.76], [5.87, 4.15, 18.76], [5.87, 2.77, 20.71], [3.91, 1.38, 20.71], [3.91, 0.0, 22.67], [5.87, 4.15, 22.67], [5.87, 2.77, 24.63], [3.91, 1.38, 24.63], [3.93, 0.04, 26.62], [5.84, 4.07, 26.62], [5.84, 2.73, 28.66], [3.85, 1.3, 28.68], [3.55, 10.87, 30.61], [6.11, 4.29, 30.49], [5.87, 3.64, 7.77], [0.01, 0.52, 7.8], [5.87, 8.28, 9.02], [0.01, 6.93, 9.01], [3.92, 5.53, 10.94], [5.87, 9.68, 10.94], [5.87, 8.3, 12.89], [3.91, 6.91, 12.89], [3.91, 5.53, 14.85], [5.87, 9.68, 14.85], [5.87, 8.3, 16.8], [3.91, 6.91, 16.8], [3.91, 11.06, 18.76], [5.87, 9.68, 18.76], [5.87, 8.3, 20.71], [3.91, 6.91, 20.71], [3.91, 5.53, 22.67], [5.87, 9.68, 22.67], [5.87, 8.3, 24.63], [3.91, 6.91, 24.63], [3.9, 5.46, 26.54], [5.91, 9.75, 26.54], [5.89, 8.33, 28.42], [3.96, 6.98, 28.36], [4.27, 5.83, 30.4], [5.57, 9.6, 30.42], [5.87, 9.17, 7.77], [0.01, 6.05, 7.8], [6.3, 1.26, 51.97], [3.81, 0.26, 52.71], [2.8, 0.97, 50.34], [0.3, 11.04, 50.3], [6.67, 1.0, 48.08], [3.99, 0.13, 48.08], [2.76, 1.0, 45.86], [0.26, 11.07, 45.86], [6.67, 1.0, 43.65], [3.99, 0.13, 43.64], [2.76, 1.0, 41.43], [0.26, 11.07, 41.43], [6.67, 1.0, 39.22], [3.99, 0.13, 39.21], [2.74, 0.95, 37.04], [0.24, 11.05, 37.01], [6.67, 1.19, 34.88], [4.09, 0.11, 34.94], [2.76, 0.71, 32.77], [0.3, 10.87, 33.01], [1.08, 4.95, 51.97], [6.42, 3.95, 52.71], [5.41, 4.66, 50.34], [2.9, 3.67, 50.3], [1.45, 4.69, 48.08], [6.6, 3.82, 48.08], [5.37, 4.69, 45.86], [2.87, 3.69, 45.86], [1.45, 4.69, 43.65], [6.6, 3.82, 43.64], [5.37, 4.69, 41.43], [2.87, 3.69, 41.43], [1.45, 4.69, 39.22], [6.6, 3.82, 39.21], [5.29, 4.74, 37.09], [2.85, 3.64, 37.03], [1.51, 4.75, 34.85], [6.61, 3.98, 34.94], [5.34, 3.78, 32.68], [2.74, 3.34, 32.75], [3.69, 8.64, 51.97], [1.2, 7.63, 52.71], [0.2, 8.35, 50.34], [5.51, 7.35, 50.3], [4.06, 8.37, 48.08], [1.38, 7.51, 48.08], [0.16, 8.37, 45.86], [5.47, 7.38, 45.86], [4.06, 8.37, 43.65], [1.38, 7.51, 43.64], [0.16, 8.37, 41.43], [5.47, 7.38, 41.43], [4.06, 8.37, 39.22], [1.38, 7.51, 39.21], [0.16, 8.34, 36.92], [5.44, 7.41, 36.93], [4.1, 8.38, 34.62], [1.41, 7.52, 34.62], [0.56, 7.69, 32.05], [5.5, 7.7, 32.19]], "largest_force_eV_per_A": 0.043}, "notes_on_the_results": {"warnings": ["Alone, the slab of SiGe has states deep in its gap, as a face that isn't fully reconstructed does. Its bare levels, the dipole and the work may therefore be far from a real surface's, and so may the line-up where the crystals hardly bond.", "r²SCAN inverts InGaSb₂'s bands, at least with spin–orbit coupling, so its shifts are those of its p and s levels at Γ, which were told apart once beforehand. Its edges are less sure for that.", "In r²SCAN's narrower gaps the two crystals' bands overlap, so charge that passes between them may make the offsets too small."]}, "run_times": ["structure search with the learned potential PET-MAD and D3 (164 atoms): 327 s on 16 vCPUs (AMD EPYC).", "r²SCAN+rVV10 potentials and edges of a bulk crystal in our DFT code, 2 runs (2 to 4 atoms): 3 to 4 s each on 16 vCPUs (AMD EPYC).", "HSE06 band edges of a bulk crystal in our DFT code, 2 runs (2 to 4 atoms): 4 to 6 s each on 16 vCPUs (AMD EPYC).", "r²SCAN+rVV10 relaxation of a slab in our DFT code, 5 runs (60 to 164 atoms): 43 to 516 s each on 16 vCPUs (AMD EPYC, Intel Xeon).", "r²SCAN+rVV10 single point of a slab in our DFT code, 5 runs (60 to 164 atoms): 32 to 211 s each on 16 vCPUs (AMD EPYC)."]}